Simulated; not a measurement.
{"material": "R-3 NiTiO₃(0001) on R-3m GeSb₂Te₄(0001)", "family": "junctions of semiconductors and insulators", "design": {"substrate": "GeSb2Te4", "film": "NiTiO3", "fit": 1}, "method": "One abrupt interface between two stoichiometric slabs in vacuum, at 0 K, with the film strained to the substrate. Indices are on the axes of each space group's standard setting. Each crystal was relaxed beforehand in r²SCAN+rVV10 in VASP. The learned potential PET-MAD ranked its faces and endings, and with D3 chose the arrangement, and but for magnetic metals and some other magnets set the film's thinning and inner displacements and each slab's far face, which DFT holds as they are. r²SCAN+rVV10 in our DFT code (PAW, 480 eV, dipole correction) relaxed up to 6 Å on each side of the interface, and the same atoms of each slab alone, for up to three pairs of endings. The values are those of the pair with the highest work of separation less the cost of its two cuts, which is the potential's less what the bare slabs gain in DFT. Band edges are those of the unstrained bulk crystals in HSE06, plus any spin–orbit shift, lined up by the atoms' potentials in each slab's middle, and followed to the interface along any field there. The spin–orbit shifts of GeSb₂Te₄ are HSE06's own, on that build. They're how far the whole zone's edges move, against the mean potential, when the coupling is turned on.", "check_against_measurements": {"summary": "The valence offsets were compared with published measurements on 103 pairs, whatever face was measured, and the conduction offsets on 40, many of them derived from measured gaps. They were 0.91 and 0.93 eV off (root mean square). Half of the valence offsets were within 0.38 eV, but 19 missed by over 1 eV, and the worst by 3.9 eV. Sorted afterwards, those with a face that is said to be made neutral by a partly filled plane, or with a warning of a field, did no better than predicting no change, and those with a gap of over 6 eV were about 1.2 eV off. The work and the dipole are unchecked. About a fifth of the library was added after this comparison: most of its magnets, ordered alloys and semimetals, every crystal of over 24 atoms, and those with Pr, Nd or a noble gas.", "properties": {"valence offset": {"bar": "missed, with a mean error in a change of 0.92 eV, against a bar of 0.35 and 1.76 for predicting no change", "least_change_taken_as_resolved": "0.95 eV"}, "conduction offset": {"bar": "missed, with a mean error in a change of 0.70 eV, against a bar of 0.35 and 1.42 for predicting no change", "least_change_taken_as_resolved": "0.95 eV"}}}, "known_limit": "Our DFT code often warns that a k-mesh, which is shifted off Γ, lacks the crystal's symmetry. For 107 bulk crystals with that warning, the HSE06 gaps were within 0.1 eV of VASP's. Its effect on the slabs is untested.", "warnings": ["HSE06 can miss a magnet's gap by over 1 eV. It makes those of iron(III)'s and chromium(III)'s oxides too wide, and those of manganese(II)'s compounds too narrow.", "GeSb₂Te₄ is a small ordered cell, which stands for a crystal whose mixed atoms are usually disordered. Its gap and band edges may differ from a random one's by a few tenths of an eV.", "Nothing tests how far the two crystals would react in time, or whether this interface could be grown. Other faces, endings or oxygen contents can give very different values."], "caution": "Some of these results are doubtful; see the notes after them.", "substrate": {"formula": "GeSb2Te4", "space_group": "R-3m", "lattice_lengths_A": [4.26, 4.26, 41.25], "face": "(0001)", "cells_in_the_ending": 1, "outer_planes_before_relaxing": "Te, Sb at 1.7 Å", "on_the_relaxed_bare_face": "each element's outermost atom lies at a depth of 0.0 Å for Te, 1.7 Å for Sb and 5.4 Å for Ge", "hse06_gap_eV": 0.12, "r2scan_rvv10_gap_without_spin_orbit_coupling_eV": 0.31, "spin_orbit_coupling_included": true, "bare_ionisation_energy_eV": 4.61, "bare_electron_affinity_eV": 4.48}, "film": {"formula": "NiTiO3", "space_group": "R-3", "lattice_lengths_A": [5.018, 5.018, 13.658], "face": "(0001)", "cells_in_the_ending": 1, "outer_planes_before_relaxing": "Ni, O₃ at 0.9 Å, Ti at 1.7 Å, Ti at 2.4 Å", "on_the_relaxed_bare_face": "each element's outermost atom lies at a depth of 0.0 Å for Ni, 0.5 Å for O and 1.3 Å for Ti", "note": "The lattice lengths are the unstrained crystal's, and the bare levels the strained film's.", "hse06_gap_eV": 4.16, "r2scan_rvv10_gap_without_spin_orbit_coupling_eV": 2.34, "spin_orbit_coupling_included": false, "bare_ionisation_energy_eV": 6.34, "bare_electron_affinity_eV": 2.18}, "fit": "3 cells of NiTiO₃(0001) on 4 of GeSb₂Te₄(0001), with [01-10] along [1-210], in 62.9 Å² and 176 atoms; the film is strained by −2.0% and −2.0% in the plane and +1.8% along its normal", "values": {"valence_offset_eV": -1.35, "conduction_offset_eV": 2.69, "work_of_separation_J_per_m2": 0.51, "shortest_distance_across_A": 2.88, "interface_dipole_eV": 0.39, "alignment": "straddling (type I), with the lower conduction edge in GeSb₂Te₄ and the higher valence edge in GeSb₂Te₄"}, "standard_errors": {}, "definitions": {"valence_offset_eV": "The film's valence edge less the substrate's.", "conduction_offset_eV": "The film's conduction edge less the substrate's.", "work_of_separation_J_per_m2": "The energy to part the interface into two relaxed slabs, with the film still strained.", "shortest_distance_across_A": "The shortest distance between an atom of the substrate and one of the film.", "interface_dipole_eV": "How far joining raises the film's levels against the substrate's, from where a common vacuum level puts them."}, "search": ["the learned potential PET-MAD, with D3's dispersion, relaxed 32 placings, and has a work of separation of 0.55 J/m² for this one", "GeSb₂Te₄ ends, before relaxing and in one cell of its face, in Te, Sb at 1.7 Å", "NiTiO₃ ends, before relaxing and in one cell of its face, in Ni, O₃ at 0.9 Å, Ti at 1.7 Å, Ti at 2.4 Å", "the potential has no spin, and was given Mg in place of Ni"], "other_endings": [], "bonding": "shortest distance across 2.88 Å (Ni–Te, the film's atom first); contacts within 1.17 times their covalent radii and 0.7 Å of both atoms' shortest: Ni–Te 4.8 per nm² at 2.88–2.92 Å", "magnetism": ["bulk NiTiO₃ is antiferromagnetic, with 1.6 µB on Ni, which came lowest from 8 collinear starts in VASP's r²SCAN before it was relaxed, by 3 meV for each magnetic atom; longer and non-collinear orders weren't tried, and the real crystal's may differ", "in our DFT code's spheres, which differ from VASP's, its magnetic atoms nearest the interface have 1.5 µB on Ni, against 1.5 µB on Ni at the bare face; inside the slab they have 1.6 µB on Ni", "NiTiO₃'s cells are counted as magnetic ones, and its slab's moments needn't cancel", "with spins started as in the bulk, the joined cell has 0.0 µB, and its parts 0.0"], "moments_of_the_structures_atoms_bohr_magnetons": [-0.0, -0.0, 0.0, -0.0, 0.0, -0.0, 0.0, -0.0, -0.0, -0.0, -0.0, 0.0, 0.01, 0.0, -0.0, -0.0, 0.0, -0.0, 0.0, -0.0, 0.0, -0.0, -0.0, 0.0, -0.0, -0.0, -0.01, 0.0, -0.0, -0.0, -0.0, -0.0, -0.0, -0.0, 0.0, -0.0, -0.0, 0.0, -0.0, 0.0, -0.01, 0.0, -0.0, -0.0, 0.0, -0.0, -0.0, -0.0, 0.0, 0.0, -0.0, 0.0, 0.0, 0.0, -0.01, 0.0, 1.53, 0.08, 0.08, 0.08, 0.01, -0.04, -0.07, -0.07, -0.07, -1.61, -1.63, -0.07, -0.07, -0.07, -0.04, 0.04, 0.07, 0.07, 0.07, 1.62, 1.62, 0.07, 0.07, 0.07, 0.04, -0.04, -0.07, -0.07, -0.07, -1.62, -1.6, -0.07, -0.07, -0.07, -0.04, 0.01, 0.08, 0.08, 0.08, 1.49, 1.53, 0.08, 0.08, 0.08, 0.01, -0.04, -0.07, -0.07, -0.07, -1.61, -1.63, -0.07, -0.07, -0.07, -0.04, 0.04, 0.07, 0.07, 0.07, 1.62, 1.62, 0.07, 0.07, 0.07, 0.04, -0.04, -0.07, -0.07, -0.07, -1.62, -1.6, -0.07, -0.07, -0.07, -0.05, 0.01, 0.08, 0.08, 0.08, 1.49, 1.53, 0.08, 0.08, 0.08, 0.01, -0.04, -0.07, -0.07, -0.07, -1.61, -1.63, -0.07, -0.07, -0.07, -0.04, 0.04, 0.07, 0.07, 0.07, 1.62, 1.62, 0.07, 0.07, 0.07, 0.04, -0.04, -0.07, -0.07, -0.07, -1.62, -1.6, -0.07, -0.07, -0.07, -0.05, 0.01, 0.08, 0.08, 0.08, 1.49], "structure": {"cell_A": [[8.52, 0.0, 0.0], [-4.26, 7.378, 0.0], [0.0, 0.0, 57.6]], "symbols": "Te Sb Te Ge Te Sb Te Te Sb Te Ge Te Sb Te Te Sb Te Ge Te Sb Te Te Sb Te Ge Te Sb Te Te Sb Te Ge Te Sb Te Te Sb Te Ge Te Sb Te Te Sb Te Ge Te Sb Te Te Sb Te Ge Te Sb Te Ni O O O Ti Ti O O O Ni Ni O O O Ti Ti O O O Ni Ni O O O Ti Ti O O O Ni Ni O O O Ti Ti O O O Ni Ni O O O Ti Ti O O O Ni Ni O O O Ti Ti O O O Ni Ni O O O Ti Ti O O O Ni Ni O O O Ti Ti O O O Ni Ni O O O Ti Ti O O O Ni Ni O O O Ti Ti O O O Ni Ni O O O Ti Ti O O O Ni Ni O O O Ti Ti O O O Ni", "substrate_atoms": 56, "positions_from_the_learned_potential_A": [[0.0, 2.46, 6.55], [2.14, 1.23, 8.25], [0.0, 0.0, 10.26], [-0.0, 2.46, 11.92], [2.13, 1.23, 13.61], [2.13, 3.69, 15.61], [-0.0, 2.46, 17.31], [2.13, 1.23, 20.27], [0.0, 0.0, 21.97], [0.0, 2.46, 23.98], [2.13, 1.23, 25.67], [2.15, 3.67, 27.35], [-0.0, 2.45, 29.38], [2.15, 1.27, 31.02], [-2.13, 6.15, 6.55], [0.01, 4.92, 8.25], [-2.13, 3.69, 10.26], [-2.13, 6.15, 11.92], [-0.0, 4.92, 13.61], [-0.0, 7.38, 15.61], [-2.13, 6.15, 17.31], [-0.0, 4.92, 20.27], [-2.13, 3.69, 21.97], [-2.13, 6.15, 23.98], [-0.0, 4.92, 25.67], [4.26, 0.0, 27.35], [-2.12, 6.06, 29.32], [-0.04, 4.93, 31.01], [4.26, 2.46, 6.55], [6.4, 1.23, 8.25], [4.26, 0.0, 10.26], [4.26, 2.46, 11.92], [6.39, 1.23, 13.61], [6.39, 3.69, 15.61], [4.26, 2.46, 17.31], [6.39, 1.23, 20.27], [4.26, 0.0, 21.97], [4.26, 2.46, 23.98], [6.39, 1.23, 25.67], [-2.11, 3.72, 27.35], [4.17, 2.51, 29.31], [6.4, 1.2, 31.02], [2.13, 6.15, 6.55], [4.27, 4.92, 8.25], [2.13, 3.69, 10.26], [2.13, 6.15, 11.92], [4.26, 4.92, 13.61], [4.26, 7.38, 15.61], [2.13, 6.15, 17.31], [4.26, 4.92, 20.27], [2.13, 3.69, 21.97], [2.13, 6.15, 23.98], [4.26, 4.92, 25.67], [8.49, 0.01, 27.34], [2.21, 6.2, 29.32], [4.26, 4.93, 31.09], [-1.38, 4.96, 51.05], [0.22, 0.9, 50.6], [-1.44, 3.14, 50.6], [1.33, 3.45, 50.6], [0.04, 2.5, 49.73], [5.72, 2.5, 49.24], [1.33, 1.68, 48.35], [7.2, 1.79, 48.35], [0.11, 4.02, 48.35], [-1.38, 4.96, 47.38], [0.04, 2.5, 46.86], [-2.62, 5.79, 45.91], [-0.04, 5.61, 45.91], [-1.49, 3.46, 45.91], [1.46, 4.96, 45.06], [-1.38, 4.96, 44.49], [-1.56, 6.58, 43.63], [0.11, 4.3, 43.63], [5.82, 3.99, 43.63], [0.04, 2.5, 42.69], [5.72, 2.5, 42.22], [-1.2, 3.33, 41.28], [1.38, 3.15, 41.28], [-0.07, 1.0, 41.28], [-1.38, 4.96, 40.42], [0.04, 2.5, 39.86], [-0.14, 4.12, 39.0], [5.79, 4.3, 39.0], [-1.28, 6.45, 39.0], [1.46, 4.96, 38.04], [-1.38, 4.96, 37.5], [0.18, 0.86, 36.59], [-1.45, 3.19, 36.59], [1.38, 3.44, 36.59], [0.04, 2.49, 35.69], [5.72, 2.5, 35.18], [1.3, 1.66, 34.36], [7.2, 1.82, 34.36], [0.14, 4.01, 34.36], [-1.37, 4.96, 33.71], [2.88, 2.5, 51.05], [0.22, 5.82, 50.6], [2.82, 0.68, 50.6], [5.59, 0.99, 50.6], [4.3, 0.04, 49.73], [1.46, 0.04, 49.24], [1.33, 6.59, 48.35], [-1.32, 6.71, 48.35], [4.37, 1.56, 48.35], [2.88, 2.5, 47.38], [4.3, 0.04, 46.86], [1.64, 3.33, 45.91], [4.22, 3.15, 45.91], [2.77, 1.0, 45.91], [5.72, 2.5, 45.06], [2.88, 2.5, 44.49], [2.7, 4.12, 43.63], [4.37, 1.84, 43.63], [1.56, 1.53, 43.63], [4.3, 0.04, 42.69], [1.46, 0.04, 42.22], [3.06, 0.87, 41.28], [5.64, 0.69, 41.28], [-0.07, 5.92, 41.28], [2.88, 2.5, 40.42], [4.3, 0.04, 39.86], [4.12, 1.66, 39.0], [1.53, 1.84, 39.0], [2.98, 3.99, 39.0], [5.72, 2.5, 38.04], [2.88, 2.49, 37.5], [0.18, 5.79, 36.57], [2.82, 0.72, 36.57], [5.63, 0.98, 36.57], [4.3, 0.04, 35.65], [1.45, 0.03, 35.18], [1.3, 6.55, 34.31], [-1.34, 6.76, 34.31], [4.42, 1.56, 34.31], [2.87, 2.48, 33.7], [7.14, 0.04, 51.05], [4.48, 3.36, 50.6], [2.82, 5.6, 50.6], [-2.93, 5.91, 50.6], [4.3, 4.96, 49.73], [1.46, 4.96, 49.24], [5.59, 4.13, 48.35], [2.94, 4.25, 48.35], [4.37, 6.48, 48.35], [7.14, 0.04, 47.38], [4.3, 4.95, 46.86], [5.9, 0.87, 45.91], [-0.04, 0.69, 45.91], [2.77, 5.92, 45.91], [1.46, 0.04, 45.06], [7.14, 0.04, 44.49], [6.96, 1.66, 43.63], [4.37, 6.76, 43.63], [1.56, 6.45, 43.63], [4.3, 4.96, 42.69], [1.46, 4.96, 42.22], [3.06, 5.79, 41.28], [-2.88, 5.61, 41.28], [4.19, 3.46, 41.28], [7.14, 0.04, 40.42], [4.3, 4.96, 39.86], [4.12, 6.58, 39.0], [1.53, 6.76, 39.0], [7.24, 1.53, 39.0], [1.46, 0.04, 38.04], [7.13, 0.04, 37.5], [4.44, 3.33, 36.56], [2.82, 5.64, 36.56], [-2.88, 5.89, 36.56], [4.3, 4.95, 35.65], [1.46, 4.95, 35.18], [5.57, 4.11, 34.31], [2.93, 4.27, 34.31], [4.39, 6.48, 34.31], [7.12, 0.05, 33.7]], "relaxed_positions_A": [[0.0, 2.46, 6.55], [2.14, 1.23, 8.25], [0.0, 0.0, 10.26], [0.0, 2.46, 11.92], [2.13, 1.23, 13.61], [2.13, 3.69, 15.61], [0.0, 2.46, 17.31], [2.13, 1.23, 20.27], [0.0, 0.0, 21.97], [0.0, 2.46, 23.98], [2.13, 1.23, 25.67], [2.15, 3.66, 27.37], [-0.02, 2.46, 29.44], [2.18, 1.25, 31.12], [-2.13, 6.15, 6.55], [0.01, 4.92, 8.25], [-2.13, 3.69, 10.26], [-2.13, 6.15, 11.92], [0.0, 4.92, 13.61], [0.0, 7.38, 15.61], [-2.13, 6.15, 17.31], [0.0, 4.92, 20.27], [-2.13, 3.69, 21.97], [-2.13, 6.15, 23.98], [0.0, 4.92, 25.67], [4.28, -0.01, 27.36], [-2.13, 6.11, 29.39], [-0.01, 4.93, 31.12], [4.26, 2.46, 6.55], [6.4, 1.23, 8.25], [4.26, 0.0, 10.26], [4.26, 2.46, 11.92], [6.39, 1.23, 13.61], [6.39, 3.69, 15.61], [4.26, 2.46, 17.31], [6.39, 1.23, 20.27], [4.26, 0.0, 21.97], [4.26, 2.46, 23.98], [6.39, 1.23, 25.67], [-2.1, 3.7, 27.38], [4.19, 2.5, 29.37], [6.41, 1.18, 31.12], [2.13, 6.15, 6.55], [4.27, 4.92, 8.25], [2.13, 3.69, 10.26], [2.13, 6.15, 11.92], [4.26, 4.92, 13.61], [4.26, 7.38, 15.61], [2.13, 6.15, 17.31], [4.26, 4.92, 20.27], [2.13, 3.69, 21.97], [2.13, 6.15, 23.98], [4.26, 4.92, 25.67], [8.52, -0.0, 27.37], [2.16, 6.19, 29.38], [4.27, 4.91, 31.13], [-1.38, 4.95, 50.96], [0.22, 0.9, 50.51], [-1.44, 3.14, 50.51], [1.33, 3.45, 50.51], [0.04, 2.49, 49.64], [5.72, 2.49, 49.15], [1.33, 1.67, 48.26], [7.2, 1.79, 48.26], [0.11, 4.02, 48.26], [-1.38, 4.95, 47.3], [0.04, 2.49, 46.77], [-2.62, 5.79, 45.83], [-0.04, 5.61, 45.82], [-1.49, 3.46, 45.82], [1.46, 4.95, 44.97], [-1.38, 4.95, 44.4], [-1.56, 6.58, 43.54], [0.11, 4.3, 43.54], [5.82, 3.99, 43.54], [0.04, 2.49, 42.61], [5.72, 2.49, 42.13], [-1.2, 3.33, 41.19], [1.38, 3.15, 41.19], [-0.07, 1.0, 41.19], [-1.38, 4.95, 40.33], [0.04, 2.5, 39.77], [-0.14, 4.12, 38.91], [5.79, 4.3, 38.91], [-1.28, 6.45, 38.91], [1.46, 4.96, 37.95], [-1.38, 4.96, 37.51], [0.17, 0.84, 36.54], [-1.46, 3.21, 36.54], [1.4, 3.43, 36.54], [0.04, 2.5, 35.68], [5.72, 2.5, 35.15], [1.33, 1.68, 34.33], [7.2, 1.78, 34.33], [0.1, 4.02, 34.33], [-1.37, 4.95, 33.68], [2.88, 2.49, 50.96], [0.22, 5.82, 50.51], [2.82, 0.68, 50.51], [5.59, 0.99, 50.51], [4.3, 0.04, 49.64], [1.46, 0.04, 49.15], [1.33, 6.59, 48.26], [-1.32, 6.71, 48.26], [4.37, 1.56, 48.26], [2.88, 2.49, 47.3], [4.3, 0.03, 46.77], [1.64, 3.33, 45.83], [4.22, 3.15, 45.82], [2.77, 1.0, 45.82], [5.72, 2.49, 44.97], [2.88, 2.5, 44.4], [2.7, 4.12, 43.54], [4.37, 1.84, 43.54], [1.56, 1.53, 43.54], [4.3, 0.04, 42.61], [1.46, 0.04, 42.13], [3.06, 0.87, 41.19], [5.64, 0.69, 41.19], [-0.07, 5.92, 41.19], [2.88, 2.49, 40.33], [4.3, 0.04, 39.77], [4.12, 1.66, 38.91], [1.53, 1.84, 38.91], [2.98, 3.99, 38.91], [5.72, 2.49, 37.95], [2.88, 2.49, 37.51], [0.17, 5.77, 36.52], [2.81, 0.74, 36.52], [5.65, 0.97, 36.52], [4.3, 0.04, 35.63], [1.45, 0.03, 35.15], [1.34, 6.58, 34.28], [-1.34, 6.7, 34.28], [4.37, 1.58, 34.28], [2.87, 2.48, 33.68], [7.14, 0.04, 50.96], [4.48, 3.36, 50.51], [2.82, 5.6, 50.51], [-2.93, 5.91, 50.51], [4.3, 4.95, 49.64], [1.46, 4.95, 49.15], [5.59, 4.13, 48.26], [2.94, 4.25, 48.26], [4.37, 6.48, 48.26], [7.14, 0.04, 47.3], [4.3, 4.95, 46.77], [5.9, 0.87, 45.83], [-0.04, 0.69, 45.82], [2.77, 5.92, 45.82], [1.46, 0.04, 44.97], [7.14, 0.04, 44.4], [6.96, 1.66, 43.54], [4.37, 6.76, 43.54], [1.56, 6.45, 43.54], [4.3, 4.95, 42.61], [1.46, 4.95, 42.13], [3.06, 5.79, 41.19], [-2.88, 5.61, 41.19], [4.19, 3.46, 41.19], [7.14, 0.04, 40.33], [4.3, 4.95, 39.77], [4.12, 6.58, 38.91], [1.53, 6.76, 38.91], [7.24, 1.53, 38.91], [1.46, 0.03, 37.95], [7.13, 0.04, 37.51], [4.43, 3.31, 36.53], [2.81, 5.67, 36.53], [-2.86, 5.89, 36.53], [4.3, 4.95, 35.65], [1.46, 4.95, 35.15], [5.61, 4.14, 34.3], [2.94, 4.22, 34.3], [4.35, 6.5, 34.3], [7.14, 0.05, 33.67]], "largest_force_eV_per_A": 0.074}, "notes_on_the_results": {"warnings": ["Spin–orbit coupling may close or invert GeSb₂Te₄'s gap, so its edges may be out by a few tenths of an eV.", "In the slab of NiTiO₃, the elements' potentials have shifted from the bulk's by amounts that differ by 0.34 eV, and their mean places its edges.", "The comparison with measurements had no search of the whole zone, and took every spin–orbit shift from r²SCAN, so it doesn't test how the edges of GeSb₂Te₄ are found here."]}, "run_times": ["structure search with the learned potential PET-MAD and D3 (176 atoms): 324 s on 16 vCPUs (AMD EPYC).", "r²SCAN+rVV10 potentials and edges of a bulk crystal in our DFT code, 2 runs (7 to 20 atoms): 18 to 50 s each on 16 vCPUs (Intel Xeon).", "HSE06 band edges of a bulk crystal in our DFT code (7 atoms): 31 s on 16 vCPUs (AMD EPYC).", "HSE06 band edges of a bulk crystal in our DFT code (20 atoms): 26 s on 60 vCPUs (Intel Xeon).", "r²SCAN+rVV10 relaxation of a slab in our DFT code, 3 runs (56 to 176 atoms): 43 to 2,379 s each on 16 vCPUs (AMD EPYC, Intel Xeon).", "r²SCAN+rVV10 single point of a slab in our DFT code (176 atoms): 1,165 s on 60 vCPUs (Intel Xeon).", "r²SCAN+rVV10 single point of a slab in our DFT code, 2 runs (56 to 120 atoms): 46 to 234 s each on 16 vCPUs (AMD EPYC).", "HSE06 band edges of GeSb₂Te₄, at listed points and over the zone, in our DFT code (7 atoms): 35 s on 16 vCPUs (Intel Xeon).", "HSE06 band edges of GeSb₂Te₄ over the zone, without and with spin–orbit coupling, each started from r²SCAN, in our DFT code (7 atoms): 131 s on 16 vCPUs (Intel Xeon).", "HSE06 band edges of NiTiO₃, at listed points and over the zone, in our DFT code (20 atoms): 36 s on 16 vCPUs (AMD EPYC)."]}